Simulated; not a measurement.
{"title": "Ordered monolayers of R–SH (R = octadecyl) on bare Ir(111)", "method": "Plane-wave PAW DFT in VASP 6.6.1, at 0 K with no vibrations. rev-vdW-DF2 relaxed the structures, and r²SCAN+rVV10, optB88-vdW and BEEF-vdW are single points on those. The three vdW-DFs use VASP's recommended PAW datasets at 500 eV, and r²SCAN+rVV10 harder ones at 600 eV. The single points have real-space projectors, a dipole correction and on a metal a finer mesh of k-points than the relaxations. Smearing is Gaussian, of 0.15 eV on a metal and otherwise 0.03, and energies are extrapolated to none. At each density, rigid molecules with extended chains were packed from random starts, the learned potential PET-MAD-S with D3 relaxed and varied the best of those, and DFT relaxed the lowest few. The free molecule is the lowest of up to four conformers, with its chain extended.", "known_errors": "This kind of calculation missed our marks against measured monolayers, each of which was compared at its measured density, or else at the one with the lowest energy per molecule. For 33 layers the change of work function was off by 0.5 to 0.6 eV (69 to 87%, by the functional), mostly too negative, which is about as poor as guessing one value. Only 8 of those were measured from a clean face, and there rev-vdW-DF2 was off by 0.4 eV (56%). The tilts of 22 were off by 23° (109%), mostly too large. The thicknesses of 13 were off by 18%, and the densities of 18 by 19%, both mostly too small. The energies are unchecked. A second, harder search of 55 random layers found a packing over 0.1 eV lower for 3 of them, by up to 0.3 eV (16%). It moved their changes of work function, which depend strongly on the packing, by about 0.14 eV (12%) on average, and by up to 1.6 eV. Finer k-points moved 16 layers' energies by at most 0.02 eV (0.3% on average). The layer is a perfect crystal with at most three molecules in its cell, on a flat face. So small a cell can space the heads unevenly, which overstates a layer's crowding. A real layer has disordered chains, domains and pinholes, and may rebuild the face, as thiolates do on Cu, Ag and Au by binding adatoms. The search started from the stated form of the head, with acidic protons free to move, so another form may be lower. No barrier to forming the layer, or to its falling apart, was calculated. The energies leave out the entropy that a gas loses on binding, and any solvent, so they don't by themselves say which density forms. ", "face": {"name": "bare Ir(111)", "made": "The slab was cut from the bulk crystal, with 4 atomic layers. The lowest 2 are held at the bulk's places. It keeps the lattice constants of r²SCAN+rVV10, and was relaxed again in each layer's own cell."}, "molecule": {"formula": "C₁₈H₃₈S", "smiles": "SCCCCCCCCCCCCCCCCCC", "R": "octadecyl"}, "equation": "R–SH → RS* + ½ H₂", "notation": "* marks what is on the face, and a negative energy is downhill from the clean face and the gas. A tilt is from the face's normal, and the thickness runs from the clean face's highest atom to each molecule's highest, both other than H, and is averaged over the cell's molecules. The change of work function is that of the vacuum level over the face, against that under the slab.", "layers": [{"molecules_per_nm²": 5.24, "area_per_molecule_Å²": 19.1, "molecules_in_the_cell": 1, "k_points": "10×10", "energy_of_the_equation_per_molecule_eV": {"rev-vdW-DF2": -2.96, "r²SCAN+rVV10": -3.04, "optB88-vdW": -3.48, "BEEF-vdW": -2.49}, "energy_per_area_in_rev-vdW-DF2_eV_per_nm²": -15.5, "change_of_work_function_eV": {"rev-vdW-DF2": -2.33, "r²SCAN+rVV10": -2.32, "optB88-vdW": -2.28, "BEEF-vdW": -2.16}, "work_function_of_the_clean_slab_eV": {"rev-vdW-DF2": 5.79, "r²SCAN+rVV10": 5.64, "optB88-vdW": 5.77, "BEEF-vdW": 5.72}, "tilt_of_each_tail_degrees": [9], "thickness_Å": 24.5, "gauche_bonds_within_the_cell's_tails": 0, "each_molecule's_bonds_to_the_face_Å": ["S–Ir 2.34, S–Ir 2.35, S–Ir 2.93"], "packings_relaxed_with_the_potential": 55, "DFT's_other_packings_above_it_eV_per_molecule": [0.02, 0.03]}, {"molecules_per_nm²": 4.49, "area_per_molecule_Å²": 22.3, "molecules_in_the_cell": 2, "k_points": "5×9", "energy_of_the_equation_per_molecule_eV": {"rev-vdW-DF2": -3.19, "r²SCAN+rVV10": -3.38, "optB88-vdW": -3.72, "BEEF-vdW": -2.38}, "energy_per_area_in_rev-vdW-DF2_eV_per_nm²": -14.3, "change_of_work_function_eV": {"rev-vdW-DF2": -2.12, "r²SCAN+rVV10": -2.1, "optB88-vdW": -2.07, "BEEF-vdW": -1.95}, "work_function_of_the_clean_slab_eV": {"rev-vdW-DF2": 5.79, "r²SCAN+rVV10": 5.64, "optB88-vdW": 5.77, "BEEF-vdW": 5.72}, "tilt_of_each_tail_degrees": [40, 39], "thickness_Å": 19.7, "gauche_bonds_within_the_cell's_tails": 0, "each_molecule's_bonds_to_the_face_Å": ["S–Ir 2.35, S–Ir 2.36, S–Ir 2.98", "S–Ir 2.34, S–Ir 2.36, S–Ir 2.91"], "packings_relaxed_with_the_potential": 80, "DFT's_other_packings_above_it_eV_per_molecule": [0.01, 0.04]}, {"molecules_per_nm²": 3.93, "area_per_molecule_Å²": 25.5, "molecules_in_the_cell": 1, "k_points": "9×9", "energy_of_the_equation_per_molecule_eV": {"rev-vdW-DF2": -3.26, "r²SCAN+rVV10": -3.43, "optB88-vdW": -3.79, "BEEF-vdW": -2.51}, "energy_per_area_in_rev-vdW-DF2_eV_per_nm²": -12.8, "change_of_work_function_eV": {"rev-vdW-DF2": -2.0, "r²SCAN+rVV10": -1.98, "optB88-vdW": -1.95, "BEEF-vdW": -1.84}, "work_function_of_the_clean_slab_eV": {"rev-vdW-DF2": 5.78, "r²SCAN+rVV10": 5.63, "optB88-vdW": 5.77, "BEEF-vdW": 5.71}, "tilt_of_each_tail_degrees": [47], "thickness_Å": 17.7, "gauche_bonds_within_the_cell's_tails": 0, "each_molecule's_bonds_to_the_face_Å": ["S–Ir 2.34, S–Ir 2.35, S–Ir 2.98"], "packings_relaxed_with_the_potential": 64, "DFT's_other_packings_above_it_eV_per_molecule": [0.05, 0.06]}], "between_the_densities": {"molecules_per_nm²_with_the_lowest_energy_per_molecule": {"rev-vdW-DF2": 3.93, "r²SCAN+rVV10": 3.93, "optB88-vdW": 3.93, "BEEF-vdW": 3.93}, "one_density_is_within_0.05_eV_of_the_lowest_in_every_method": true, "energy_of_each_added_molecule_eV": {"from 3.93 to 4.49 per nm²": {"rev-vdW-DF2": -2.7, "r²SCAN+rVV10": -3.0, "optB88-vdW": -3.2, "BEEF-vdW": -1.5}, "from 4.49 to 5.24 per nm²": {"rev-vdW-DF2": -1.6, "r²SCAN+rVV10": -1.0, "optB88-vdW": -2.0, "BEEF-vdW": -3.1}}, "note": "An added molecule's energy is a small difference between two layers, which magnifies their errors several times."}, "structure_of_one_layer": {"molecules_per_nm²": 4.49, "cell_Å": [[-9.488, -2.348, 0.0], [0.0, -4.695, 0.0], [0.0, 0.0, 48.0]], "atoms_Å": ["Ir -2.71 -3.13 1.00 held", "Ir -1.36 -3.91 3.21 held", "Ir 0.01 -4.70 5.41", "Ir -8.16 -3.15 7.60", "Ir 0.00 -3.13 1.00 held", "Ir -8.13 -6.26 3.21 held", "Ir -6.78 -2.35 5.42", "Ir -5.42 -3.13 7.72", "Ir -1.36 -0.78 1.00 held", "Ir 0.00 -1.57 3.21 held", "Ir -8.13 -4.71 5.46", "Ir -6.80 -5.48 7.71", "Ir -6.78 -5.48 1.00 held", "Ir -5.42 -1.57 3.21 held", "Ir -4.07 -2.36 5.46", "Ir -2.71 -3.12 7.72", "Ir -8.13 -3.13 1.00 held", "Ir -6.78 -3.91 3.21 held", "Ir -5.43 -4.69 5.45", "Ir -4.04 -5.45 7.59", "Ir -5.42 -3.13 1.00 held", "Ir -4.07 -3.91 3.21 held", "Ir -2.72 -4.70 5.40", "Ir -1.36 -0.78 7.57", "Ir -4.07 -5.48 1.00 held", "Ir -2.71 -1.57 3.21 held", "Ir -1.36 -2.36 5.41", "Ir -0.00 -3.11 7.71", "S -6.27 -6.74 9.62", "C -4.87 -6.05 10.61", "C -5.32 -5.13 11.72", "C -4.11 -4.66 12.54", "C -4.44 -3.74 13.71", "C -3.20 -3.34 14.51", "C -3.50 -2.43 15.70", "C -2.24 -2.02 16.47", "C -2.53 -1.12 17.67", "C -1.27 -0.71 18.43", "C -1.55 0.19 19.63", "C -0.30 0.60 20.40", "C -0.59 1.51 21.59", "C 0.67 1.92 22.36", "C 0.38 2.82 23.56", "C 1.64 3.24 24.32", "C 1.36 4.13 25.53", "C 2.63 4.55 26.27", "C 2.34 5.42 27.49", "H -4.33 -6.94 10.99", "H -4.18 -5.52 9.91", "H -6.04 -5.65 12.39", "H -5.85 -4.26 11.29", "H -3.39 -4.16 11.86", "H -3.57 -5.55 12.93", "H -5.16 -4.25 14.38", "H -4.96 -2.84 13.34", "H -2.69 -4.25 14.87", "H -2.48 -2.83 13.83", "H -4.02 -1.52 15.35", "H -4.20 -2.93 16.39", "H -1.54 -1.50 15.78", "H -1.71 -2.93 16.81", "H -3.06 -0.21 17.33", "H -3.22 -1.64 18.36", "H -0.57 -0.19 17.74", "H -0.74 -1.62 18.77", "H -2.09 1.10 19.29", "H -2.25 -0.33 20.32", "H 0.24 -0.30 20.74", "H 0.40 1.12 19.71", "H -1.12 2.41 21.25", "H -1.28 0.99 22.28", "H 1.36 2.44 21.67", "H 1.20 1.02 22.70", "H -0.31 2.30 24.25", "H -0.16 3.73 23.22", "H 2.18 2.33 24.65", "H 2.33 3.76 23.63", "H 0.81 5.03 25.20", "H 0.69 3.60 26.23", "H 3.29 5.10 25.57", "H 3.19 3.65 26.58", "H 3.27 5.75 27.99", "H 1.74 4.88 28.24", "H 1.78 6.33 27.21", "S -1.32 -3.40 9.61", "C -1.36 -2.00 10.81", "C 0.01 -1.59 11.34", "C -0.17 -0.91 12.71", "C 1.09 -0.25 13.27", "C 0.87 0.24 14.71", "C 2.01 1.09 15.26", "C 1.81 1.50 16.72", "C 2.93 2.40 17.25", "C 2.76 2.81 18.72", "C 3.88 3.71 19.23", "C 3.72 4.12 20.69", "C 4.85 5.02 21.20", "C 4.69 5.43 22.66", "C 5.82 6.33 23.17", "C 5.65 6.73 24.63", "C 6.78 7.61 25.16", "C 6.60 8.02 26.63", "C 7.76 8.85 27.16", "H -1.89 -1.15 10.36", "H -1.98 -2.41 11.63", "H 0.50 -0.92 10.62", "H 0.67 -2.48 11.44", "H -0.53 -1.67 13.43", "H -0.97 -0.15 12.63", "H 1.37 0.60 12.63", "H 1.94 -0.95 13.24", "H -0.07 0.82 14.76", "H 0.72 -0.64 15.37", "H 2.97 0.54 15.17", "H 2.12 2.00 14.64", "H 1.74 0.59 17.35", "H 0.84 2.02 16.83", "H 3.90 1.89 17.13", "H 2.98 3.31 16.63", "H 2.71 1.89 19.35", "H 1.78 3.32 18.85", "H 4.85 3.20 19.09", "H 3.93 4.62 18.60", "H 2.75 4.63 20.83", "H 3.68 3.21 21.32", "H 5.82 4.51 21.06", "H 4.90 5.93 20.57", "H 4.64 4.51 23.29", "H 3.72 5.94 22.80", "H 5.88 7.24 22.54", "H 6.79 5.81 23.04", "H 4.68 7.26 24.76", "H 5.57 5.82 25.26", "H 7.74 7.08 25.05", "H 6.86 8.52 24.54", "H 6.49 7.10 27.24", "H 5.65 8.58 26.74", "H 7.61 9.15 28.21", "H 7.89 9.77 26.56", "H 8.71 8.29 27.10"]}, "run_times": ["rev-vdW-DF2 relaxation of a molecule in VASP, with the learned potential PET-MAD-S choosing the steps, 2 runs (57 atoms): 484 to 577 s each on 32 vCPUs (AMD EPYC).", "single points of a molecule in VASP, in rev-vdW-DF2, optB88-vdW, BEEF-vdW (57 atoms): 556 s on 32 vCPUs (AMD EPYC).", "single points of a molecule in VASP, in r²SCAN+rVV10 (57 atoms): 564 s on 32 vCPUs (AMD EPYC).", "rev-vdW-DF2 relaxation of a molecule in VASP, with the learned potential PET-MAD-S choosing the steps (2 atoms): 160 s on 8 vCPUs (AMD EPYC).", "single points of a molecule in VASP, in rev-vdW-DF2, optB88-vdW, BEEF-vdW (2 atoms): 206 s on 8 vCPUs (AMD EPYC).", "single points of a molecule in VASP, in r²SCAN+rVV10 (2 atoms): 183 s on 8 vCPUs (AMD EPYC).", "search over packings with the learned potential PET-MAD-S and D3, 2 runs (68 to 72 atoms): 261 to 353 s each on 16 vCPUs (AMD EPYC).", "rev-vdW-DF2 relaxation in VASP, with the learned potential PET-MAD-S choosing the steps, 12 runs (68 to 140 atoms): 1,266 to 29,691 s each on 32 vCPUs (AMD EPYC, Intel Xeon).", "rev-vdW-DF2 relaxation in VASP, with the learned potential PET-MAD-S choosing the steps, 7 runs (12 to 28 atoms): 831 to 2,943 s each on 16 vCPUs (AMD EPYC).", "single points in VASP, in rev-vdW-DF2, optB88-vdW, BEEF-vdW, 4 runs (68 to 140 atoms): 1,747 to 4,691 s each on 32 vCPUs (AMD EPYC, Intel Xeon).", "single points in VASP, in r²SCAN+rVV10, 6 runs (12 to 140 atoms): 1,765 to 9,373 s each on 32 vCPUs (AMD EPYC, Intel Xeon).", "single points in VASP, in rev-vdW-DF2, with spin, 3 runs (68 to 140 atoms): 1,054 to 2,331 s each on 32 vCPUs (AMD EPYC).", "single points in VASP, in rev-vdW-DF2, optB88-vdW, BEEF-vdW, 4 runs (12 to 28 atoms): 1,674 to 3,533 s each on 16 vCPUs (AMD EPYC).", "search over packings with the learned potential PET-MAD-S and D3 (140 atoms): 949 s on 32 vCPUs (AMD EPYC)."]}